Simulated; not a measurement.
{"property": "segregation of a dopant, solute or vacancy to a planar fault", "host": "GaP", "host_structure": "zinc-blende", "fault": "antiphase boundary on (1 1 0)", "guest": "S on a site of P, at a charge of +1", "series": ["Guests on sites of P at the antiphase boundary on (1 1 0) in zinc-blende GaP"], "definition": "A segregation energy is that of the cell with the guest at a site, less that with it at the reference, 8.7 Å from the fault's middle. A negative one means that the fault binds the guest. The two elements change places across the boundary, so that as built like atoms bond, as many of each. As the clean fault relaxed, its two sides moved 0.4 Å sideways from the ideal structure's. The cell has a uniform background of opposite charge, and no free carriers. The record is for this charge alone, which needn't be the stable one.", "method": "r²SCAN in VASP 6.6.1, with plane waves and PAW, in a fixed periodic cell of 216 sites, in which the faults lie 17 Å apart and the guest 10.9 Å from its images. The learned potential PET-MAD, which knows no charge, relaxed 20 starts, with the guest or its neighbours pushed off each site. r²SCAN relaxed every atom, from each ideal site, shaken and without symmetry. It took the PAW files P, Ga and S, and our own optimiser moved the atoms. Any Bader charges are critic2's, on VASP's grid, and any moments are within the PAW spheres. The plane waves had a cutoff of 350 eV, with Gaussian smearing of 0.01 eV, and energies are taken to zero width. The k-mesh was 2×2×1, shifted off Γ. Each final structure was run with and without spin, unless it had closed shells and a gap of over 0.4 eV, and the lower state kept. HSE06 and PBEsol repeated the main sites as single points on r²SCAN's structures, at 350 and 350 eV. The structures were scaled by 1.001 for PBEsol, which brings the pure host to that functional's own volume. HSE06 began from r²SCAN's spin, at the one k-point (¼, ¼, ¼) and with a coarser grid for the orbitals, and its energies add r²SCAN's change from those to its own mesh and grid. There is no spin–orbit coupling, and no vibration or temperature. Neighbours are listed out to 2.89 Å, or to 1.22 times the nearest one's distance if that is more. The clean fault's and the perfect crystal's values are from smaller cells, with their own meshes and cutoffs. VASP's warning BRMIX is harmless where it comes from starting a charged cell with neutral atoms' densities.", "known_errors": "No segregation energy has been checked against a measurement. Wider or longer cells moved ten guests' energies by 0.003 eV (3%) on average, and at most by 0.019. A search with about three times the starts, and harder shakes, changed one of 32 cases drawn at random by over 0.01 eV: an interstitial H, by 0.08. None of those guests had a lone pair. Any checks and tests that are quoted were made in another program, our DFT code, on like cells. On 33 cases in semiconductors, the two programs' segregation energies differed on average by 0.005 eV (2%) in r²SCAN and 0.004 (2%) in HSE06, and at most by 0.04 of 1.5 eV.", "segregation_energy_on_the_site_nearest_the_fault's_middle_eV": {"r2SCAN": 0.569, "HSE06": 0.554, "PBEsol": 0.519}, "agreement": "The methods agree on the sign. They span 0.05, or 9% of their mean size.", "lowest_site_near_the_fault": {"height_ang": -2.93, "segregation_energy_eV": {"r2SCAN": -0.057, "HSE06": -0.059, "PBEsol": -0.059}}, "sites": [{"height_ang": -0.96, "segregation_energy_eV": {"r2SCAN": 0.569, "HSE06": 0.554, "PBEsol": 0.519}, "r2SCAN": {"without_the_guest": {"neighbours_ang": "1 P at 2.210, 2 Ga at 2.398, 1 Ga at 2.406"}, "neighbours_ang": "1 P at 2.198, 2 Ga at 2.519, 1 Ga at 2.545", "move_off_the_site_ang": 0.03, "bader_charge_e": -0.8, "gap_on_a_mesh_that_misses_the_band_edges_eV": 1.15}}, {"height_ang": -2.93, "segregation_energy_eV": {"r2SCAN": -0.057, "HSE06": -0.059, "PBEsol": -0.059}, "r2SCAN": {"without_the_guest": {"neighbours_ang": "1 Ga at 2.353, 3 Ga at 2.363"}, "neighbours_ang": "1 Ga at 2.432, 2 Ga at 2.448, 1 Ga at 2.453", "move_off_the_site_ang": 0.02, "bader_charge_e": -0.9, "gap_on_a_mesh_that_misses_the_band_edges_eV": 1.43}}, {"height_ang": -4.82, "segregation_energy_eV": {"r2SCAN": 0.009}, "r2SCAN": {"without_the_guest": {"neighbours_ang": "2 Ga at 2.367, 2 Ga at 2.378"}, "neighbours_ang": "2 Ga at 2.455, 1 Ga at 2.470, 1 Ga at 2.475", "move_off_the_site_ang": 0.0, "bader_charge_e": -0.9, "gap_on_a_mesh_that_misses_the_band_edges_eV": 1.42}}, {"height_ang": -6.78, "segregation_energy_eV": {"r2SCAN": -0.022}, "r2SCAN": {"without_the_guest": {"neighbours_ang": "2 Ga at 2.360, 2 Ga at 2.367"}, "neighbours_ang": "2 Ga at 2.447, 2 Ga at 2.455", "move_off_the_site_ang": 0.0, "bader_charge_e": -0.9, "gap_on_a_mesh_that_misses_the_band_edges_eV": 1.56}}, {"height_ang": 8.7, "role": "the reference", "stands_at_eV": 0.0, "r2SCAN": {"without_the_guest": {"neighbours_ang": "2 Ga at 2.368, 2 Ga at 2.374"}, "neighbours_ang": "2 Ga at 2.456, 2 Ga at 2.468", "move_off_the_site_ang": 0.0, "bader_charge_e": -0.9, "gap_on_a_mesh_that_misses_the_band_edges_eV": 1.55}}], "clean_fault_r2SCAN": {"energy_mJ_per_m2": 569, "expansion_along_the_normal_ang": 0.016, "volume_for_each_site_ang3": 20.44}, "perfect_crystal_r2SCAN": {"space_group": "F-43m (216)", "unstrained_cell_to_which_the_indices_refer": {"a_ang": 5.466, "b_ang": 5.466, "c_ang": 5.466, "alpha": 90.0, "beta": 90.0, "gamma": 90.0}, "bulk_modulus_at_fixed_shape_and_sites_GPa": 91, "unstrained_gap_on_its_own_denser_mesh_eV": 1.9}, "structures_r2SCAN": {"about": "The atoms are those nearest the guest, in Å from it, with z along the fault's normal.", "cell_ang": [[0.0, 10.933, 0.0], [-11.596, 0.0, 0.0], [0.0, 0.0, 34.819]], "at_a_height_of_-0.96_ang": ["S 0.000 0.000 0.000", "P -0.001 1.059 1.926", "Ga -2.017 -1.506 0.035", "Ga 2.019 -1.507 0.034", "Ga 0.002 1.493 -2.061", "Ga 1.950 2.480 1.868", "Ga -1.952 2.480 1.868", "P -1.924 -2.676 -1.997", "P 1.928 -2.676 -1.998", "P -3.870 -0.011 -0.018", "P 3.871 -0.011 -0.018", "Ga -0.001 -0.419 3.855", "P 0.003 0.023 -3.891", "P -1.945 2.789 -1.985", "P 1.949 2.789 -1.985", "Ga -1.921 -3.005 1.915", "Ga 1.920 -3.005 1.916"], "at_the_reference": ["S 0.000 0.000 0.000", "Ga -2.005 1.418 0.000", "Ga 2.005 1.418 -0.001", "Ga -0.001 -1.416 -2.021", "Ga 0.002 -1.416 2.021", "P -1.940 -2.730 1.917", "P 1.942 -2.729 -1.917", "P -1.922 2.730 1.937", "P -1.944 -2.729 -1.917", "P -1.924 2.730 -1.937", "P 1.922 2.731 -1.938", "P 1.925 2.730 1.936", "P 1.945 -2.730 1.917", "P 3.869 -0.016 0.000", "P -3.869 -0.015 0.000", "P -0.003 0.011 -3.892", "P 0.004 0.010 3.892"]}, "run_times": ["r²SCAN relaxation of the perfect crystal, in VASP (2 atoms): 101 s on 16 vCPUs (AMD EPYC).", "a search of a boundary's structures on the learned potential PET-MAD (36 atoms): 53 s on 16 vCPUs (AMD EPYC).", "r²SCAN relaxation of a fault, with single points of it and of the perfect crystal, in VASP (36 atoms): 2,203 s on 32 vCPUs (AMD EPYC).", "a search of a guest's sites and forms on the learned potential PET-MAD (216 atoms): 94 s on 16 vCPUs (AMD EPYC).", "r²SCAN runs of the wide cell without a guest, in VASP, 2 runs (216 atoms): 346 to 2,933 s each on 32 vCPUs (AMD EPYC).", "r²SCAN relaxation and single point of a guest at one site, in VASP, 5 runs (216 atoms): 1,579 to 3,869 s each on 32 vCPUs (AMD EPYC, Intel Xeon).", "HSE06 single points on r²SCAN's structures, in VASP, 3 runs (216 atoms): 2,355 to 2,539 s each on 32 vCPUs (AMD EPYC).", "PBEsol search for the perfect crystal's volume, in VASP (2 atoms): 11 s on 16 vCPUs (AMD EPYC).", "PBEsol single points on r²SCAN's structures, in VASP, 3 runs (216 atoms): 323 to 416 s each on 32 vCPUs (AMD EPYC)."]}